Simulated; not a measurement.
{"material": "Pm-3m ScRh₃(110) on Pnma GdGaO₃(001)", "family": "metals on semiconductors and insulators", "design": {"substrate": "GdGaO3", "film": "ScRh3", "fit": 1}, "method": "One abrupt interface between two stoichiometric slabs in vacuum, at 0 K, with the film strained to the substrate. Indices are on the axes of each space group's standard setting. Each crystal was relaxed beforehand in r²SCAN+rVV10 in VASP. The learned potential PET-MAD ranked its faces and endings, and with D3 chose the arrangement, and but for magnetic metals and some other magnets set the film's thinning and inner displacements and each slab's far face, which DFT holds as they are. r²SCAN+rVV10 in our DFT code (PAW, 480 eV, dipole correction) relaxed up to 6 Å on each side of the interface, and the same atoms of each slab alone, for up to three pairs of endings. The values are those of the pair with the highest work of separation less the cost of its two cuts, which is the potential's less what the bare slabs gain in DFT. Band edges are those of the unstrained bulk crystals in HSE06, plus any spin–orbit shift from r²SCAN in VASP, lined up by the atoms' potentials in each slab's middle, and followed to the interface along any field there.", "check_against_measurements": {"summary": "The barriers were compared with published measurements on 249 pairs, whatever face was measured and with a pair's two barriers related by its measured gap, and were 0.45 eV off for electrons and 0.53 for holes (root mean square), with the largest misses on wide gaps. Their differences between two substrates under one metal beat predicting none, though for electrons only narrowly without the gaps of over 5 eV, but those between two metals on one substrate didn't: they were 0.44 eV off against 0.38, though 70% of those measured at 0.2 eV or more had the right sign. The works were compared with those of 62 pairs, mostly from liquid drops on ceramics or glass and then raised by 28% (the median by which the solid metals' calculated surface energies exceed their liquids' measured surface tensions), and were 0.76 J/m² too high on average, most of all on nitrides, SiC and diamond, and their differences were worse than predicting none (1.04 against 0.54 J/m²). The dipole is unchecked. Where two metals' barriers were calculated to differ by 0.65 eV or more, the measured difference was typically a third of that, so a ranking of metals is the calculation's, and may not hold in real contacts. The 25 electron barriers that were calculated at 0.6 eV or less, with 1.5 eV or more for holes, were 0.5 eV too low on average. About a fifth of the library was added after this comparison: most of its magnets, ordered alloys and semimetals, every crystal of over 24 atoms, and those with Pr, Nd or a noble gas. Eleven electron barriers with those metals, seven of them Cr's, were then 0.77 eV off, or 0.43 without Cr on BN, which was 2.2 eV too low. Three more were stopped unfinished.", "properties": {"electron barrier": {"bar": "missed, with an error in a change of substrate of 0.63 eV, against a bar of 0.40 and 1.31 for predicting no change", "least_change_taken_as_resolved": "0.65 eV"}, "hole barrier": {"bar": "missed, with an error in a change of substrate of 0.80 eV, against a bar of 0.40 and 1.71 for predicting no change", "least_change_taken_as_resolved": "0.8 eV"}}, "failed": {"a barrier's change between two metals on one substrate": "an error of 0.44 eV, against a bar of 0.40 and 0.38 for predicting no change", "work of separation": "an error in a change of 1.04 J/m², against a bar of 0.45 and 0.54 for predicting no change"}}, "known_limit": "Against measurements of liquid metals on crystals with a gap, this method's works of separation did worse than predicting no change. They are those of ideal, clean faces, and can be many times the measured ones, above all on diamond, SiC and nitrides. Where our DFT code holds a lanthanide's 4f shell in the core, it uses pslibrary's PAW files with an added f projector. That projector was set by agreement with VASP, so a repeat in VASP isn't wholly independent.", "warnings": ["The 4f electrons of Gd are held in the core, as for a trivalent atom, by pslibrary's PAW files with an added f projector that was set by agreement with VASP.", "Nothing tests how far the two crystals would react in time, or whether this interface could be grown. Other faces, endings or oxygen contents can give very different values."], "substrate": {"formula": "GdGaO3", "space_group": "Pnma", "lattice_lengths_A": [5.528, 7.578, 5.285], "face": "(001)", "cells_in_the_ending": 1, "outer_planes_before_relaxing": "O₂, O at 0.5 Å, Gd₂Ga₂ at 1.0 Å, O at 1.6 Å", "on_the_relaxed_bare_face": "each element's outermost atom lies at a depth of 0.0 Å for O, 0.8 Å for Gd and 0.9 Å for Ga", "hse06_gap_eV": 5.82, "r2scan_rvv10_gap_without_spin_orbit_coupling_eV": 4.77, "spin_orbit_coupling_included": true, "bare_ionisation_energy_eV": 7.56, "bare_electron_affinity_eV": 1.74}, "film": {"formula": "ScRh3", "space_group": "Pm-3m", "lattice_lengths_A": [3.891, 3.891, 3.891], "face": "(110)", "cells_in_the_ending": 1, "outer_planes_before_relaxing": "ScRh, Rh₂ at 1.4 Å, ScRh at 2.8 Å", "on_the_relaxed_bare_face": "each element's outermost atom lies at a depth of 0.0 Å for Rh and 0.0 Å for Sc", "note": "The lattice lengths are the unstrained crystal's, and the bare levels the strained film's.", "bare_work_function_eV": 3.85}, "fit": "2 cells of ScRh₃(110) on 1 of GdGaO₃(001), with [1-10] along [100], in 41.9 Å² and 110 atoms; the film is strained by +0.5% and −2.6% in the plane and +1.3% along its normal", "values": {"electron_barrier_eV": 2.45, "hole_barrier_eV": 3.37, "work_of_separation_J_per_m2": 2.25, "shortest_distance_across_A": 1.97, "interface_dipole_eV": -0.34}, "standard_errors": {}, "definitions": {"electron_barrier_eV": "The substrate's conduction edge less the Fermi level.", "hole_barrier_eV": "The Fermi level less the substrate's valence edge.", "work_of_separation_J_per_m2": "The energy to part the interface into two relaxed slabs, with the film still strained.", "shortest_distance_across_A": "The shortest distance between an atom of the substrate and one of the film.", "interface_dipole_eV": "How far joining raises the film's levels against the substrate's, from where a common vacuum level puts them."}, "search": ["the learned potential PET-MAD, with D3's dispersion, relaxed 32 placings of 2 pairs of endings, and has a work of separation of 2.35 J/m² for this one", "GdGaO₃ ends, before relaxing and in one cell of its face, in O₂, O at 0.5 Å, Gd₂Ga₂ at 1.0 Å, O at 1.6 Å", "ScRh₃ ends, before relaxing and in one cell of its face, in ScRh, Rh₂ at 1.4 Å, ScRh at 2.8 Å", "the potential has no spin, and was given Y in place of Gd"], "other_endings": ["in the same DFT with ScRh₃ ending in Rh₂, ScRh at 1.4 Å, Rh₂ at 2.8 Å, which ranks 0.17 J/m² behind: electron barrier 2.75 eV, hole barrier 3.08 eV, dipole −0.05 eV and work of separation 2.08 J/m², with a bare work function of 4.44 eV for ScRh₃ and Rh–O nearest across (its joined cell's furthest atom, of O, moved 0.68 Å)"], "bonding": "shortest distance across 1.97 Å (Sc–O, the film's atom first); contacts within 1.17 times their covalent radii and 0.7 Å of both atoms' shortest: Sc–O 4.8 per nm² at 1.97 Å, Rh–Ga 4.8 per nm² at 2.85–2.86 Å, Rh–Gd 7.2 per nm² at 3.37–3.94 Å", "structure": {"cell_A": [[5.528, 0.0, 0.0], [0.0, 7.578, 0.0], [0.0, 0.0, 44.8]], "symbols": "O O O Gd Ga Ga Gd O O O O O O Gd Ga Ga Gd O O O O O O Gd Ga Ga Gd O O O O O O Gd Ga Ga Gd O O O O O O Gd Ga Ga Gd O O O O O O Gd Ga Ga Gd O O O O O O Gd Ga Ga Gd O O O Rh Rh Sc Rh Rh Rh Sc Rh Rh Rh Sc Rh Rh Rh Sc Rh Rh Rh Sc Rh Rh Rh Sc Rh Rh Rh Sc Rh Rh Rh Sc Rh Rh Rh Sc Rh Rh Rh Sc Rh", "substrate_atoms": 70, "positions_from_the_learned_potential_A": [[1.83, 3.61, 6.61], [1.83, 0.18, 6.61], [0.12, 5.68, 7.03], [2.92, 1.9, 7.38], [0.16, 7.55, 7.52], [0.17, 3.82, 7.51], [2.43, 5.69, 7.42], [5.22, 1.9, 7.7], [3.9, 4.18, 8.46], [3.9, 7.19, 8.46], [1.07, 4.14, 9.17], [1.08, 7.22, 9.17], [2.54, 1.89, 9.52], [5.15, 5.68, 9.95], [2.78, 7.57, 10.07], [2.78, 3.8, 10.07], [0.34, 1.89, 10.18], [2.97, 5.68, 10.63], [4.41, 3.35, 11.13], [4.41, 0.44, 11.13], [1.66, 3.4, 11.66], [1.66, 0.39, 11.66], [0.17, 5.68, 12.18], [3.11, 1.89, 12.62], [0.0, 0.0, 12.71], [0.0, 3.79, 12.71], [2.42, 5.68, 12.8], [5.36, 1.89, 13.24], [3.87, 4.18, 13.76], [3.87, 7.19, 13.76], [1.11, 4.18, 14.3], [1.11, 7.19, 14.3], [2.6, 1.89, 14.82], [5.18, 5.68, 15.26], [2.76, 0.0, 15.35], [2.76, 3.79, 15.35], [0.35, 1.89, 15.44], [2.93, 5.68, 15.88], [4.42, 3.4, 16.4], [4.42, 0.39, 16.4], [1.66, 3.4, 16.95], [1.66, 0.39, 16.95], [0.17, 5.68, 17.47], [3.11, 1.89, 17.91], [0.0, 0.0, 18.0], [0.0, 3.79, 18.0], [2.42, 5.68, 18.08], [5.36, 1.89, 18.52], [3.85, 4.2, 19.03], [3.85, 7.17, 19.02], [1.1, 4.2, 19.6], [1.1, 7.16, 19.6], [2.57, 1.89, 20.09], [5.18, 5.68, 20.53], [2.77, 7.58, 20.62], [2.77, 3.79, 20.62], [0.36, 1.9, 20.71], [2.96, 5.68, 21.18], [4.45, 3.38, 21.6], [4.45, 0.41, 21.59], [1.63, 3.38, 22.22], [1.63, 0.4, 22.23], [0.21, 5.68, 22.76], [3.11, 1.9, 23.13], [5.5, 0.02, 23.26], [5.5, 3.77, 23.26], [2.42, 5.69, 23.33], [5.3, 1.89, 23.83], [3.69, 4.02, 24.03], [3.69, 7.35, 24.03], [2.6, 5.7, 38.19], [5.45, 5.7, 38.19], [4.03, 3.81, 36.93], [1.26, 3.81, 36.97], [5.39, 5.7, 35.54], [2.66, 5.7, 35.54], [1.26, 3.81, 34.17], [4.03, 3.81, 34.15], [2.64, 5.7, 32.78], [5.41, 5.7, 32.78], [4.02, 3.81, 31.38], [1.26, 3.81, 31.38], [5.41, 5.7, 29.99], [2.65, 5.7, 29.99], [1.28, 3.81, 28.63], [4.03, 3.8, 28.62], [2.6, 5.7, 27.17], [5.45, 5.7, 27.24], [4.1, 3.8, 25.95], [1.25, 3.83, 25.8], [2.6, 1.91, 38.19], [5.45, 1.91, 38.19], [4.03, 0.02, 36.93], [1.26, 0.02, 36.97], [5.39, 1.91, 35.54], [2.66, 1.91, 35.54], [1.26, 0.02, 34.17], [4.03, 0.02, 34.15], [2.64, 1.91, 32.78], [5.41, 1.91, 32.78], [4.02, 0.02, 31.38], [1.26, 0.02, 31.38], [5.41, 1.91, 30.01], [2.65, 1.91, 29.99], [1.28, 0.02, 28.63], [4.03, 0.02, 28.62], [2.62, 1.91, 27.15], [5.47, 1.91, 27.28], [4.1, 0.02, 25.94], [1.25, 7.57, 25.8]], "relaxed_positions_A": [[1.83, 3.61, 6.61], [1.83, 0.18, 6.61], [0.12, 5.68, 7.03], [2.92, 1.9, 7.38], [0.16, 7.55, 7.52], [0.17, 3.82, 7.51], [2.43, 5.69, 7.42], [5.22, 1.9, 7.7], [3.9, 4.18, 8.46], [3.9, 7.19, 8.46], [1.07, 4.14, 9.17], [1.08, 7.22, 9.17], [2.54, 1.89, 9.52], [5.15, 5.68, 9.95], [2.78, 7.57, 10.07], [2.78, 3.8, 10.07], [0.34, 1.89, 10.18], [2.97, 5.68, 10.63], [4.41, 3.35, 11.13], [4.41, 0.44, 11.13], [1.66, 3.4, 11.66], [1.66, 0.39, 11.66], [0.17, 5.68, 12.18], [3.11, 1.89, 12.62], [0.0, 0.0, 12.71], [0.0, 3.79, 12.71], [2.42, 5.68, 12.8], [5.36, 1.89, 13.24], [3.87, 4.18, 13.76], [3.87, 7.19, 13.76], [1.11, 4.18, 14.3], [1.11, 7.19, 14.3], [2.6, 1.89, 14.82], [5.18, 5.68, 15.26], [2.76, 0.0, 15.35], [2.76, 3.79, 15.35], [0.35, 1.89, 15.44], [2.93, 5.68, 15.88], [4.42, 3.4, 16.4], [4.42, 0.39, 16.4], [1.66, 3.4, 16.95], [1.66, 0.39, 16.95], [0.17, 5.68, 17.47], [3.11, 1.89, 17.91], [0.0, 0.0, 18.0], [0.0, 3.79, 18.0], [2.42, 5.68, 18.08], [5.36, 1.89, 18.52], [3.87, 4.18, 19.03], [3.87, 7.19, 19.03], [1.12, 4.18, 19.58], [1.12, 7.18, 19.58], [2.6, 1.9, 20.14], [5.2, 5.68, 20.57], [2.77, 7.58, 20.62], [2.77, 3.79, 20.62], [0.35, 1.9, 20.74], [2.94, 5.68, 21.14], [4.44, 3.42, 21.63], [4.44, 0.37, 21.63], [1.63, 3.43, 22.23], [1.63, 0.36, 22.23], [0.19, 5.69, 22.82], [3.11, 1.9, 23.14], [5.51, 0.02, 23.31], [5.51, 3.78, 23.31], [2.44, 5.69, 23.33], [5.35, 1.9, 23.77], [3.7, 4.01, 24.11], [3.7, 7.36, 24.11], [2.57, 5.69, 38.29], [5.42, 5.69, 38.29], [4.0, 3.8, 37.03], [1.23, 3.8, 37.06], [5.36, 5.7, 35.64], [2.63, 5.7, 35.64], [1.23, 3.8, 34.26], [3.99, 3.8, 34.25], [2.61, 5.7, 32.87], [5.38, 5.69, 32.87], [3.99, 3.8, 31.48], [1.23, 3.8, 31.48], [5.37, 5.69, 30.09], [2.61, 5.7, 30.08], [1.24, 3.8, 28.72], [4.0, 3.79, 28.71], [2.57, 5.7, 27.27], [5.42, 5.69, 27.34], [4.09, 3.81, 26.04], [1.24, 3.84, 25.87], [2.57, 1.91, 38.29], [5.42, 1.9, 38.29], [4.0, 0.01, 37.03], [1.23, 0.01, 37.06], [5.36, 1.91, 35.64], [2.63, 1.91, 35.64], [1.23, 0.01, 34.26], [3.99, 0.01, 34.25], [2.61, 1.91, 32.87], [5.38, 1.91, 32.87], [3.99, 0.01, 31.48], [1.23, 0.01, 31.48], [5.39, 1.91, 30.1], [2.62, 1.91, 30.08], [1.24, 0.01, 28.72], [4.0, 0.02, 28.71], [2.57, 1.91, 27.21], [5.44, 1.91, 27.34], [4.09, 0.0, 26.03], [1.24, 7.55, 25.87]], "largest_force_eV_per_A": 0.067}, "run_times": ["structure search with the learned potential PET-MAD and D3 (110 atoms): 201 s on 16 vCPUs (Intel Xeon).", "r²SCAN+rVV10 potentials and edges of a bulk crystal in our DFT code (20 atoms): 6 s on 16 vCPUs (AMD EPYC).", "HSE06 band edges of a bulk crystal in our DFT code (20 atoms): 21 s on 60 vCPUs (AMD EPYC).", "r²SCAN+rVV10 relaxation of a slab in our DFT code, 3 runs (70 to 110 atoms): 228 to 1,931 s each on 16 vCPUs (Intel Xeon).", "r²SCAN+rVV10 single point of a slab in our DFT code, 3 runs (70 to 110 atoms): 110 to 1,549 s each on 16 vCPUs (AMD EPYC).", "r²SCAN+rVV10 relaxation of a slab in our DFT code, 2 runs (40 atoms): 25 to 27 s each on 16 vCPUs (AMD EPYC).", "r²SCAN+rVV10 single point of a slab in our DFT code, 2 runs (40 atoms): 23 to 41 s each on 16 vCPUs (AMD EPYC, Intel Xeon)."]}